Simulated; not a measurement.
{"series": "Adsorption of compounds of Ru on hydroxylated bixbyite Y₂O₃(111), with 3.1 bridging OH per nm²", "what_changes": "the ligands", "about": "These values are gathered from the members' own records, and the series may have further members that aren't given here. A pair of members is compared in the methods that have both. The methods disagree on it if two put it in opposite orders, each by more than any stated margin, and it's otherwise too close to tell if one is within that margin. Signs are counted likewise. A percentage is null where the mean size is within the margin. Agreement between methods doesn't show that they're right.", "quantities": [{"quantity": "adsorption energy, in eV", "methods_and_checks": ["Plane-wave PAW DFT, with one adsorbate in a periodic slab's cell. A learned potential proposed the poses, r²SCAN+rVV10 relaxed the best, and the other functionals took its lowest structure, which they relaxed again on metals and left as it was elsewhere, so another form may be lower in them. Each value is for the lowest structure found in which the adsorbate stays whole, counted from the clean slab and the free adsorbate, and is negative for binding. A member that reacted in every start, or in effect in its lowest structure, is missing. Reactions weren't searched for and no barrier was calculated, so a member with no remark on a lower product may be only metastable too. Members can also differ in their cell, as each one's coverage shows, and unlike surfaces in their slab's thickness and in how fully they're ended."], "members": [{"member": "RuO4", "note": "0.5 per nm²; O bonded to the surface's Y at 2.41 Å, hydrogen-bonded; its class is unchecked against measurements; its own record has a doubt", "r²SCAN+rVV10": -1.6, "rev-vdW-DF2": -1.31, "RPBE-D3": -0.99, "HSE06-D3": -1.31}, {"member": "RuCp2", "note": "0.5 per nm²; H partly bonded to the surface's Y at 2.65 Å; its class is unchecked against measurements", "r²SCAN+rVV10": -0.94, "rev-vdW-DF2": -0.74, "RPBE-D3": -0.89, "HSE06-D3": -1.14, "ωB97M-V": -0.99}, {"member": "Ru(EtCp)2", "note": "0.5 per nm²; C partly bonded to the surface's Y at 3.07 Å; its class is unchecked against measurements", "r²SCAN+rVV10": -1.19, "rev-vdW-DF2": -0.95, "RPBE-D3": -1.12, "HSE06-D3": -1.42, "ωB97M-V": -1.25}], "agreement": {"margin": 0.05, "all methods": {"on_each_member's_sign": {"agree": 3, "disagree": 0}, "on_each_pair's_order": {"agree": 2, "disagree": 1}}, "rev-vdW-DF2 against r²SCAN+rVV10": {"on_each_member's_sign": {"agree": 3, "disagree": 0}, "on_each_pair's_order": {"agree": 3, "disagree": 0}, "mean_difference": 0.243, "mean_absolute_difference_as_percent_of_the_mean_size": 19.6, "mean_absolute_difference_in_changes_between_members_as_percent_of_their_mean_size": 13.6}, "RPBE-D3 against r²SCAN+rVV10": {"on_each_member's_sign": {"agree": 3, "disagree": 0}, "on_each_pair's_order": {"agree": 2, "disagree": 1}, "mean_difference": 0.243, "mean_absolute_difference_as_percent_of_the_mean_size": 19.6, "mean_absolute_difference_in_changes_between_members_as_percent_of_their_mean_size": 84.8}, "HSE06-D3 against r²SCAN+rVV10": {"on_each_member's_sign": {"agree": 3, "disagree": 0}, "on_each_pair's_order": {"agree": 2, "disagree": 1}, "mean_difference": -0.0467, "mean_absolute_difference_as_percent_of_the_mean_size": 19.3, "mean_absolute_difference_in_changes_between_members_as_percent_of_their_mean_size": 78.8}, "ωB97M-V against r²SCAN+rVV10": {"on_each_member's_sign": {"agree": 2, "disagree": 0}, "on_each_pair's_order": {"agree": 1, "disagree": 0}, "mean_difference": -0.055, "mean_absolute_difference_as_percent_of_the_mean_size": 5.2, "mean_absolute_difference_in_changes_between_members_as_percent_of_their_mean_size": 4.0}}}]}